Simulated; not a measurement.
{"material": "R3m InSe(0001) on Cmcm KCuO₂(010)", "family": "junctions of semiconductors and insulators", "design": {"substrate": "KCuO2", "film": "InSe R3m", "fit": 1}, "method": "One abrupt interface between two stoichiometric slabs in vacuum, at 0 K, with the film strained to the substrate. Indices are on the axes of each space group's standard setting. Each crystal was relaxed beforehand in r²SCAN+rVV10 in VASP. The learned potential PET-MAD ranked its faces and endings, and with D3 chose the arrangement, and but for magnetic metals and some other magnets set the film's thinning and inner displacements and each slab's far face, which DFT holds as they are. r²SCAN+rVV10 in our DFT code (PAW, 480 eV, dipole correction) relaxed up to 6 Å on each side of the interface, and the same atoms of each slab alone, for up to three pairs of endings. The values are those of the pair with the highest work of separation less the cost of its two cuts, which is the potential's less what the bare slabs gain in DFT. Band edges are those of the unstrained bulk crystals in HSE06, plus any spin–orbit shift from r²SCAN in VASP, lined up by the atoms' potentials in each slab's middle, and followed to the interface along any field there.", "check_against_measurements": {"summary": "The valence offsets were compared with published measurements on 103 pairs, whatever face was measured, and the conduction offsets on 40, many of them derived from measured gaps. They were 0.91 and 0.93 eV off (root mean square). Half of the valence offsets were within 0.38 eV, but 19 missed by over 1 eV, and the worst by 3.9 eV. Sorted afterwards, those with a face that is said to be made neutral by a partly filled plane, or with a warning of a field, did no better than predicting no change, and those with a gap of over 6 eV were about 1.2 eV off. The work and the dipole are unchecked. About a fifth of the library was added after this comparison: most of its magnets, ordered alloys and semimetals, every crystal of over 24 atoms, and those with Pr, Nd or a noble gas.", "properties": {"valence offset": {"bar": "missed, with a mean error in a change of 0.92 eV, against a bar of 0.35 and 1.76 for predicting no change", "least_change_taken_as_resolved": "0.95 eV"}, "conduction offset": {"bar": "missed, with a mean error in a change of 0.70 eV, against a bar of 0.35 and 1.42 for predicting no change", "least_change_taken_as_resolved": "0.95 eV"}}}, "known_limit": "Our DFT code often warns that a k-mesh, which is shifted off Γ, lacks the crystal's symmetry. For 107 bulk crystals with that warning, the HSE06 gaps were within 0.1 eV of VASP's. Its effect on the slabs is untested.", "warnings": ["Nothing tests how far the two crystals would react in time, or whether this interface could be grown. Other faces, endings or oxygen contents can give very different values."], "caution": "Some of these results are doubtful; see the notes after them.", "substrate": {"formula": "KCuO2", "space_group": "Cmcm", "lattice_lengths_A": [4.301, 11.591, 5.406], "face": "(010)", "cells_in_the_ending": 1, "outer_planes_before_relaxing": "K, O₂ at 1.1 Å, Cu₂ at 2.3 Å", "on_the_relaxed_bare_face": "each element's outermost atom lies at a depth of 0.0 Å for K, 0.9 Å for O and 2.1 Å for Cu", "hse06_gap_eV": 2.94, "r2scan_rvv10_gap_without_spin_orbit_coupling_eV": 1.23, "spin_orbit_coupling_included": true, "bare_ionisation_energy_eV": 4.3, "bare_electron_affinity_eV": 1.36}, "film": {"formula": "InSe", "space_group": "R3m", "lattice_lengths_A": [4.022, 4.022, 25.297], "face": "(0001)", "cells_in_the_ending": 1, "outer_planes_before_relaxing": "Se, In at 1.3 Å", "on_the_relaxed_bare_face": "each element's outermost atom lies at a depth of 0.0 Å for Se and 1.3 Å for In", "note": "The lattice lengths are the unstrained crystal's, and the bare levels the strained film's.", "hse06_gap_eV": 1.12, "r2scan_rvv10_gap_without_spin_orbit_coupling_eV": 0.8, "spin_orbit_coupling_included": true, "bare_ionisation_energy_eV": 5.63, "bare_electron_affinity_eV": 4.51}, "fit": "7 cells of InSe(0001) on 4 of KCuO₂(010), with [10-10] along [10-1], in 93.0 Å² and 212 atoms; the film is strained by −0.4% and −4.7% in the plane and +1.8% along its normal", "values": {"valence_offset_eV": -0.25, "conduction_offset_eV": -2.07, "work_of_separation_J_per_m2": 0.16, "shortest_distance_across_A": 3.27, "interface_dipole_eV": 1.08, "alignment": "staggered (type II), with the lower conduction edge in InSe and the higher valence edge in KCuO₂"}, "standard_errors": {"valence_offset_eV": 0.2, "conduction_offset_eV": 0.2, "interface_dipole_eV": 0.2}, "definitions": {"valence_offset_eV": "The film's valence edge less the substrate's.", "conduction_offset_eV": "The film's conduction edge less the substrate's.", "work_of_separation_J_per_m2": "The energy to part the interface into two relaxed slabs, with the film still strained.", "shortest_distance_across_A": "The shortest distance between an atom of the substrate and one of the film.", "interface_dipole_eV": "How far joining raises the film's levels against the substrate's, from where a common vacuum level puts them.", "standard_errors": "Rough allowances for tied endings, a field in a slab, charge in r²SCAN's bands or a semimetal's gap on the k-mesh. They aren't statistical, and leave out the method's own error."}, "search": ["the learned potential PET-MAD, with D3's dispersion, relaxed 32 placings, and has a work of separation of 0.30 J/m² for this one", "KCuO₂ ends, before relaxing and in one cell of its face, in K, O₂ at 1.1 Å, Cu₂ at 2.3 Å", "InSe ends, before relaxing and in one cell of its face, in Se, In at 1.3 Å"], "other_endings": [], "bonding": "shortest distance across 3.27 Å (Se–K, the film's atom first); contacts within 1.17 times their covalent radii and 0.7 Å of both atoms' shortest: Se–K 6.5 per nm² at 3.27–3.75 Å", "structure": {"cell_A": [[4.301, 5.406, 0.0], [-8.602, 10.813, 0.0], [0.0, 0.0, 60.48]], "symbols": "K O O Cu Cu O O K K O O Cu Cu O O K K O O Cu Cu O O K K O O Cu Cu O O K K O O Cu Cu O O K K O O Cu Cu O O K K O O Cu Cu O O K K O O Cu Cu O O K K O O Cu Cu O O K K O O Cu Cu O O K K O O Cu Cu O O K K O O Cu Cu O O K K O O Cu Cu O O K K O O Cu Cu O O K K O O Cu Cu O O K K O O Cu Cu O O K Se In In Se Se In In Se Se In In Se Se In In Se Se In In Se Se In In Se Se In In Se Se In In Se Se In In Se Se In In Se Se In In Se Se In In Se Se In In Se Se In In Se Se In In Se Se In In Se Se In In Se Se In In Se Se In In Se Se In In Se Se In In Se", "substrate_atoms": 128, "positions_from_the_learned_potential_A": [[-2.14, 6.76, 6.6], [-4.3, 8.08, 7.52], [-4.3, 5.43, 7.52], [0.0, 9.46, 8.7], [-4.3, 6.76, 8.77], [-4.3, 8.14, 9.95], [-4.3, 10.78, 9.95], [-2.14, 9.46, 11.04], [-4.3, 6.76, 12.2], [-2.15, 8.08, 13.29], [-2.15, 5.43, 13.29], [-2.15, 9.46, 14.49], [-2.15, 6.76, 14.55], [-2.15, 8.14, 15.74], [-2.15, 10.79, 15.74], [-4.3, 9.46, 16.83], [-2.15, 6.76, 18.0], [-4.3, 8.08, 19.09], [-4.3, 5.43, 19.09], [-0.0, 9.46, 20.28], [-4.3, 6.76, 20.34], [-4.3, 8.14, 21.54], [-4.3, 10.79, 21.54], [-2.15, 9.46, 22.63], [-4.27, 6.75, 23.8], [-2.13, 8.07, 24.87], [-2.15, 5.43, 24.88], [-2.04, 9.45, 26.04], [-2.09, 6.75, 26.13], [-2.01, 8.14, 27.29], [-2.01, 10.78, 27.28], [0.1, 9.44, 28.36], [-2.14, 12.16, 6.6], [-4.3, 13.49, 7.52], [-4.3, 10.84, 7.52], [-4.3, 9.46, 8.7], [-4.3, 12.16, 8.77], [-4.3, 13.54, 9.95], [-4.3, 16.19, 9.95], [-6.45, 9.46, 11.04], [-4.3, 12.16, 12.2], [-2.15, 13.49, 13.29], [-2.15, 10.84, 13.29], [-6.45, 9.46, 14.49], [-2.15, 12.16, 14.55], [-6.45, 8.14, 15.74], [-6.45, 10.79, 15.74], [-4.3, 14.87, 16.83], [-2.15, 12.16, 18.0], [-4.3, 13.49, 19.09], [-4.3, 10.84, 19.09], [-4.3, 9.46, 20.28], [-4.3, 12.16, 20.34], [-4.3, 13.54, 21.54], [-4.3, 16.19, 21.54], [-6.45, 9.46, 22.63], [-4.28, 12.17, 23.8], [-2.15, 13.48, 24.86], [-2.12, 10.83, 24.86], [-6.44, 9.46, 26.04], [-2.11, 12.16, 26.11], [-6.42, 8.13, 27.28], [-6.41, 10.78, 27.28], [-4.23, 9.42, 28.17], [-6.45, 12.16, 6.6], [0.0, 2.68, 7.52], [0.01, 0.03, 7.52], [-4.3, 14.87, 8.7], [0.0, 1.35, 8.77], [-0.0, 2.73, 9.95], [0.0, 5.38, 9.95], [2.16, 4.05, 11.04], [0.0, 1.35, 12.2], [-6.45, 13.49, 13.29], [-6.45, 10.84, 13.29], [2.15, 4.05, 14.49], [-6.45, 12.16, 14.55], [2.15, 2.73, 15.74], [2.15, 5.38, 15.74], [0.0, 4.05, 16.83], [-6.45, 12.16, 18.0], [0.0, 2.68, 19.09], [0.0, 0.03, 19.09], [-4.3, 14.87, 20.28], [0.0, 1.35, 20.34], [0.0, 2.73, 21.54], [0.0, 5.38, 21.54], [2.15, 4.05, 22.63], [0.01, 1.36, 23.8], [-6.45, 13.48, 24.86], [-6.45, 10.84, 24.86], [2.17, 4.05, 26.04], [-6.42, 12.16, 26.12], [-6.39, 13.54, 27.29], [2.18, 5.37, 27.29], [-4.27, 14.93, 28.3], [2.16, 6.76, 6.6], [0.0, 8.08, 7.52], [0.01, 5.43, 7.52], [0.0, 4.06, 8.7], [0.0, 6.76, 8.77], [-0.0, 8.14, 9.95], [0.0, 10.78, 9.95], [-2.14, 4.05, 11.04], [0.0, 6.76, 12.2], [2.15, 8.08, 13.29], [2.15, 5.43, 13.29], [-2.15, 4.05, 14.49], [2.15, 6.76, 14.55], [-2.15, 2.73, 15.74], [-2.15, 5.38, 15.74], [0.0, 9.46, 16.83], [2.15, 6.76, 18.0], [0.0, 8.08, 19.09], [0.0, 5.43, 19.09], [-0.0, 4.05, 20.28], [0.0, 6.76, 20.34], [0.0, 8.14, 21.54], [0.0, 10.79, 21.54], [-2.15, 4.05, 22.63], [0.01, 6.76, 23.8], [2.15, 8.08, 24.87], [2.14, 5.43, 24.87], [-2.11, 4.05, 26.06], [2.17, 6.76, 26.12], [-2.08, 2.72, 27.3], [-2.06, 5.37, 27.3], [0.06, 4.03, 28.33], [-0.35, 5.42, 53.88], [0.47, 3.32, 52.55], [0.47, 3.32, 49.76], [0.27, 9.28, 48.44], [0.48, 3.35, 45.29], [-1.77, 3.57, 43.96], [-1.78, 3.57, 41.18], [0.47, 3.36, 39.85], [-1.77, 3.61, 36.7], [-0.96, 1.51, 35.38], [-5.9, 13.85, 32.59], [-1.78, 3.61, 31.27], [0.27, 9.28, 53.88], [1.09, 7.18, 52.55], [1.09, 7.18, 49.76], [-3.42, 7.73, 48.44], [1.1, 7.21, 45.29], [-1.16, 7.43, 43.96], [-1.16, 7.44, 41.18], [1.09, 7.22, 39.85], [-1.16, 7.47, 36.7], [-0.34, 5.37, 35.39], [-0.94, 1.5, 32.58], [-1.15, 7.47, 31.22], [-2.8, 11.6, 53.88], [-1.98, 9.5, 52.55], [-1.98, 9.5, 49.76], [-6.49, 10.05, 48.44], [-1.98, 9.53, 45.29], [-4.23, 9.75, 43.96], [-4.24, 9.75, 41.18], [-1.98, 9.54, 39.85], [-4.23, 9.79, 36.7], [-3.4, 7.68, 35.39], [0.25, 9.23, 32.6], [-4.24, 9.79, 31.35], [-3.42, 7.74, 53.88], [-2.6, 5.64, 52.55], [-2.6, 5.63, 49.76], [-2.8, 11.6, 48.44], [-2.59, 5.67, 45.29], [-0.54, 11.29, 43.96], [-0.55, 11.3, 41.18], [-2.6, 5.67, 39.85], [-0.54, 11.33, 36.7], [0.27, 9.24, 35.39], [-0.34, 5.38, 32.6], [-0.53, 11.34, 31.24], [-5.88, 13.91, 53.88], [-5.06, 11.82, 52.55], [-5.06, 11.81, 49.76], [-0.96, 1.55, 48.44], [-5.05, 11.85, 45.29], [-7.3, 12.07, 43.96], [-7.31, 12.07, 41.18], [-5.06, 11.85, 39.85], [-7.3, 12.11, 36.7], [-6.49, 10.01, 35.39], [-2.76, 11.55, 32.62], [-7.31, 12.09, 31.21], [-6.49, 10.05, 53.88], [-5.67, 7.95, 52.55], [-5.67, 7.95, 49.76], [-5.87, 13.91, 48.44], [-5.66, 7.99, 45.29], [-3.62, 13.61, 43.96], [-3.62, 13.62, 41.18], [-5.67, 7.99, 39.85], [-3.62, 13.65, 36.7], [-2.79, 11.55, 35.4], [-3.38, 7.65, 32.61], [-3.61, 13.63, 31.29], [-0.96, 1.56, 53.88], [-4.44, 15.68, 52.55], [-4.44, 15.67, 49.76], [-0.34, 5.42, 48.44], [-4.43, 15.71, 45.29], [1.91, 5.11, 43.96], [1.91, 5.12, 41.18], [-4.44, 15.71, 39.85], [1.91, 5.15, 36.7], [-5.87, 13.87, 35.38], [-6.53, 10.03, 32.62], [1.91, 5.14, 31.23]], "relaxed_positions_A": [[-2.14, 6.76, 6.6], [-4.3, 8.08, 7.52], [-4.3, 5.43, 7.52], [0.0, 9.46, 8.7], [-4.3, 6.76, 8.77], [-4.3, 8.14, 9.95], [-4.3, 10.78, 9.95], [-2.14, 9.46, 11.04], [-4.3, 6.76, 12.2], [-2.15, 8.08, 13.29], [-2.15, 5.43, 13.29], [-2.15, 9.46, 14.49], [-2.15, 6.76, 14.55], [-2.15, 8.14, 15.74], [-2.15, 10.79, 15.74], [-4.3, 9.46, 16.83], [-2.15, 6.76, 18.0], [-4.3, 8.08, 19.09], [-4.3, 5.43, 19.09], [0.0, 9.46, 20.28], [-4.3, 6.76, 20.34], [-4.3, 8.14, 21.54], [-4.3, 10.79, 21.54], [-2.15, 9.46, 22.63], [-4.27, 6.76, 23.79], [-2.11, 8.07, 24.88], [-2.13, 5.43, 24.89], [-2.05, 9.46, 26.05], [-2.09, 6.75, 26.14], [-2.03, 8.14, 27.31], [-2.04, 10.78, 27.3], [0.08, 9.44, 28.31], [-2.14, 12.16, 6.6], [-4.3, 13.49, 7.52], [-4.3, 10.84, 7.52], [-4.3, 9.46, 8.7], [-4.3, 12.16, 8.77], [-4.3, 13.54, 9.95], [-4.3, 16.19, 9.95], [-6.45, 9.46, 11.04], [-4.3, 12.16, 12.2], [-2.15, 13.49, 13.29], [-2.15, 10.84, 13.29], [-6.45, 9.46, 14.49], [-2.15, 12.16, 14.55], [-6.45, 8.14, 15.74], [-6.45, 10.79, 15.74], [-4.3, 14.87, 16.83], [-2.15, 12.16, 18.0], [-4.3, 13.49, 19.09], [-4.3, 10.84, 19.09], [-4.3, 9.46, 20.28], [-4.3, 12.16, 20.34], [-4.3, 13.54, 21.54], [-4.3, 16.19, 21.54], [-6.45, 9.46, 22.63], [-4.28, 12.16, 23.79], [-2.15, 13.48, 24.87], [-2.11, 10.84, 24.88], [-6.45, 9.46, 26.05], [-2.11, 12.16, 26.13], [-6.44, 8.14, 27.3], [-6.42, 10.78, 27.3], [-4.24, 9.42, 28.13], [-6.45, 12.16, 6.6], [0.0, 2.68, 7.52], [0.01, 0.03, 7.52], [-4.3, 14.87, 8.7], [0.0, 1.35, 8.77], [-0.0, 2.73, 9.95], [0.0, 5.38, 9.95], [2.16, 4.05, 11.04], [0.0, 1.35, 12.2], [-6.45, 13.49, 13.29], [-6.45, 10.84, 13.29], [2.15, 4.05, 14.49], [-6.45, 12.16, 14.55], [2.15, 2.73, 15.74], [2.15, 5.38, 15.74], [0.0, 4.05, 16.83], [-6.45, 12.16, 18.0], [0.0, 2.68, 19.09], [0.0, 0.03, 19.09], [-4.3, 14.87, 20.28], [0.0, 1.35, 20.34], [0.0, 2.73, 21.54], [0.0, 5.38, 21.54], [2.15, 4.05, 22.63], [0.01, 1.35, 23.79], [-6.44, 13.49, 24.88], [-6.45, 10.84, 24.88], [2.17, 4.05, 26.06], [-6.43, 12.16, 26.13], [-6.41, 13.54, 27.31], [2.17, 5.37, 27.31], [-4.28, 14.92, 28.25], [2.16, 6.76, 6.6], [0.0, 8.08, 7.52], [0.01, 5.43, 7.52], [0.0, 4.06, 8.7], [0.0, 6.76, 8.77], [-0.0, 8.14, 9.95], [0.0, 10.78, 9.95], [-2.14, 4.05, 11.04], [0.0, 6.76, 12.2], [2.15, 8.08, 13.29], [2.15, 5.43, 13.29], [-2.15, 4.05, 14.49], [2.15, 6.76, 14.55], [-2.15, 2.73, 15.74], [-2.15, 5.38, 15.74], [0.0, 9.46, 16.83], [2.15, 6.76, 18.0], [0.0, 8.08, 19.09], [0.0, 5.43, 19.09], [0.0, 4.05, 20.28], [0.0, 6.76, 20.34], [0.0, 8.14, 21.54], [0.0, 10.79, 21.54], [-2.15, 4.05, 22.63], [0.02, 6.76, 23.78], [2.17, 8.08, 24.89], [2.15, 5.44, 24.88], [-2.11, 4.05, 26.07], [2.17, 6.76, 26.14], [-2.09, 2.73, 27.32], [-2.08, 5.37, 27.32], [0.05, 4.04, 28.29], [-0.35, 5.41, 53.88], [0.47, 3.31, 52.56], [0.47, 3.31, 49.77], [0.27, 9.27, 48.45], [0.48, 3.35, 45.3], [-1.77, 3.56, 43.97], [-1.78, 3.57, 41.19], [0.47, 3.35, 39.86], [-1.77, 3.6, 36.71], [-0.95, 1.5, 35.39], [-5.9, 13.86, 32.6], [-1.79, 3.61, 31.29], [0.27, 9.27, 53.88], [1.09, 7.18, 52.56], [1.09, 7.17, 49.77], [-3.42, 7.73, 48.45], [1.09, 7.21, 45.3], [-1.16, 7.43, 43.97], [-1.16, 7.43, 41.19], [1.09, 7.21, 39.86], [-1.16, 7.47, 36.71], [-0.34, 5.37, 35.39], [-0.95, 1.5, 32.6], [-1.16, 7.47, 31.24], [-2.8, 11.59, 53.88], [-1.98, 9.49, 52.56], [-1.98, 9.49, 49.77], [-6.49, 10.04, 48.45], [-1.98, 9.52, 45.3], [-4.23, 9.74, 43.97], [-4.24, 9.75, 41.19], [-1.98, 9.53, 39.86], [-4.23, 9.78, 36.71], [-3.41, 7.68, 35.39], [0.25, 9.23, 32.61], [-4.24, 9.79, 31.38], [-3.42, 7.73, 53.88], [-2.6, 5.63, 52.56], [-2.6, 5.63, 49.77], [-2.8, 11.59, 48.45], [-2.59, 5.66, 45.3], [-0.54, 11.29, 43.97], [-0.55, 11.29, 41.19], [-2.6, 5.67, 39.86], [-0.54, 11.33, 36.71], [0.27, 9.23, 35.39], [-0.34, 5.38, 32.6], [-0.54, 11.34, 31.26], [-5.88, 13.91, 53.88], [-5.06, 11.81, 52.56], [-5.06, 11.81, 49.77], [-0.96, 1.55, 48.45], [-5.05, 11.84, 45.3], [-7.3, 12.06, 43.97], [-7.31, 12.06, 41.19], [-5.06, 11.85, 39.86], [-7.3, 12.1, 36.71], [-6.49, 10.0, 35.4], [-2.76, 11.56, 32.64], [-7.31, 12.1, 31.23], [-6.49, 10.05, 53.88], [-5.67, 7.95, 52.56], [-5.67, 7.95, 49.77], [-5.87, 13.91, 48.45], [-5.66, 7.98, 45.3], [-3.62, 13.6, 43.97], [-3.62, 13.61, 41.19], [-5.67, 7.98, 39.86], [-3.62, 13.64, 36.71], [-2.79, 11.54, 35.4], [-3.39, 7.66, 32.62], [-3.62, 13.64, 31.31], [-0.96, 1.55, 53.88], [-4.44, 15.67, 52.56], [-4.44, 15.67, 49.77], [-0.35, 5.41, 48.45], [-4.43, 15.7, 45.3], [1.91, 5.11, 43.97], [1.91, 5.11, 41.19], [-4.44, 15.71, 39.86], [1.91, 5.15, 36.71], [-5.87, 13.86, 35.38], [-6.53, 10.03, 32.63], [1.91, 5.15, 31.25]], "largest_force_eV_per_A": 0.044}, "notes_on_the_results": {"warnings": ["In r²SCAN's narrower gaps the two crystals' bands overlap, so charge that passes between them may make the offsets too small."]}, "run_times": ["structure search with the learned potential PET-MAD and D3 (212 atoms): 371 s on 16 vCPUs (AMD EPYC).", "r²SCAN+rVV10 potentials and edges of a bulk crystal in our DFT code, 2 runs (4 to 8 atoms): 5 to 8 s each on 16 vCPUs (AMD EPYC, Intel Xeon).", "HSE06 band edges of a bulk crystal in our DFT code, 2 runs (4 to 8 atoms): 12 to 13 s each on 16 vCPUs (AMD EPYC).", "r²SCAN+rVV10 relaxation of a slab in our DFT code, 3 runs (84 to 212 atoms): 100 to 1,807 s each on 16 vCPUs (AMD EPYC, Intel Xeon).", "r²SCAN+rVV10 single point of a slab in our DFT code (212 atoms): 383 s on 60 vCPUs (Intel Xeon).", "r²SCAN+rVV10 single point of a slab in our DFT code, 2 runs (84 to 128 atoms): 67 to 106 s each on 16 vCPUs (AMD EPYC, Intel Xeon).", "r²SCAN+rVV10 single point of a slab in our DFT code, with no result as it stopped with an error, 2 runs: 818 to 1,036 s each on 16 vCPUs (Intel Xeon)."]}